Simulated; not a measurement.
{"formula": "InZr5S8", "space_group": "Cm", "property": "orbital make-up of the electronic states", "method": {"name": "r²SCAN, with Löwdin's projections of the states", "program": "our DFT code", "known_error": "In our tests on 61 crystals, our DFT code and VASP agreed within 0.05 eV on a centre and 1 point on a share nine times in ten, but another choice of orbitals often changes a share by 10 to 60% of itself, and typically moves a centre by 0.1 eV, or by 0.3 for an early metal's d and 0.7 for a metal's p."}, "notes": ["Our DFT code projects the states on free atoms' orbitals, made orthogonal by Löwdin's method, and our own script averages over energy, so counts and shares are approximate.", "A shell's centre is the mean energy of the middle 80% of its filled states, over all its element's atoms, and its marks are the means around their 10% and 90% points. Its count includes its share of the bonds, so a formally empty shell has one too.", "Energies are from the Fermi level, and states are counted down to −17 eV. A shell may have gaps between its marks, so its centre is a mean and needn't be a level. Weight in a distant band can pull a mark far out, and the centre too.", "Densities of states are of both spins, and are converged to about 5%, except beside narrow peaks and in dips. Those at the Fermi level are averaged over about 0.1 eV, so beside a steep edge they take in its tail.", "The rest of the states lies in shells that aren't named, such as most elements' outer s, or in no orbital, as between the atoms. Most metals' empty p shells aren't projected on, so their neighbours' counts and shares take in part of that weight.", "These states are calculated without spin–orbit coupling, which would split In 5p."], "structure": {"cell": {"a": 18.735, "b": 3.614, "c": 9.507, "beta": 103.9}, "sites": [["In", "2a", 0, 0, 0], ["Zr", "2a", 0.1343, 0, 0.434], ["Zr", "2a", 0.173, 0, 0.7881], ["Zr", "2a", 0.4666, 0, 0.4432], ["Zr", "2a", 0.7622, 0, 0.0915], ["Zr", "2a", 0.7996, 0, 0.4471], ["S", "2a", 0.0434, 0, 0.6054], ["S", "2a", 0.2253, 0, 0.2669], ["S", "2a", 0.3039, 0, 0.9414], ["S", "2a", 0.3757, 0, 0.6062], ["S", "2a", 0.5553, 0, 0.2698], ["S", "2a", 0.6285, 0, 0.9419], ["S", "2a", 0.7069, 0, 0.612], ["S", "2a", 0.8911, 0, 0.2773]], "relaxed_in": "r²SCAN", "starting_structure": "a guess, made by putting other elements into another crystal's structure, and relaxing or resizing it with learned potentials"}, "values": {"filled_shells": {"In 5s": {"electrons_per_atom": 1.8, "centre_eV": -4.17, "lower_mark_eV": -6.6, "upper_mark_eV": -2.5}, "In 5p": {"electrons_per_atom": 0.9, "centre_eV": null, "lower_mark_eV": null, "upper_mark_eV": -1.2}, "Zr 4d": {"electrons_per_atom": 2.9, "centre_eV": null, "lower_mark_eV": null, "upper_mark_eV": -0.3}, "S 3p": {"electrons_per_atom": 4.6, "centre_eV": -4.32, "lower_mark_eV": -6.0, "upper_mark_eV": -2.8}}, "states_at_the_fermi_level_per_eV_per_atom": 0.51, "mean_states_per_eV_per_atom_in_ranges_from_the_fermi_level": {"−1.5 to 0 eV": 0.24, "−0.3 to 0 eV": 0.4, "0 to 0.3 eV": 0.44, "0 to 1.5 eV": 0.55}, "shares_at_the_fermi_level_percent": {"Zr 4d": 80, "S 3p": 12, "In 5p": 2, "the rest": 6}, "states_at_the_fermi_level_per_eV_per_atom_of_its_element": {"In 5s": 0.029, "In 5p": 0.18, "Zr 4d": 1.14, "S 3p": 0.1}}, "ground_state": {"method": "r²SCAN", "program": "our DFT code", "energy_above_hull_meV_per_atom": 55, "magnetic_order": "none"}, "notes_on_the_results": {"notes": ["Part of In 5p lies far down, among the s bands, which pull its lower mark down to −13.9 eV, and can pull its centre too, which comes out at −5.54 eV, so neither is given as a value.", "Part of Zr 4d lies far down, among the s bands, which pull its lower mark down to −10.1 eV, and can pull its centre too, which comes out at −3.77 eV, so neither is given as a value.", "Within 1.5 eV of the Fermi level the density of states, per eV and atom and averaged over about 0.1 eV, is highest (0.73) at +0.75 eV. Unaveraged, it is under 0.002, as in a gap or a very light band, from about −2.02 to −1.07 eV."]}, "run_times": {"this_property": ["Our DFT code, r²SCAN single point with density of states (14 atoms, 400 k-points, 2,527-point k-mesh for the density of states): 3.5 min on 16 vCPUs (AMD EPYC)."]}}